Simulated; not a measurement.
{"formula": "Ca2PdPt3", "space_group": "R-3m", "property": "orbital make-up of the electronic states", "method": {"name": "r²SCAN, with Löwdin's projections of the states", "program": "our DFT code", "known_error": "In our tests on 61 crystals, our DFT code and VASP agreed within 0.05 eV on a centre and 1 point on a share nine times in ten, but another choice of orbitals often changes a share by 10 to 60% of itself, and typically moves a centre by 0.1 eV, or by 0.3 for an early metal's d and 0.7 for a metal's p."}, "notes": ["Our DFT code projects the states on free atoms' orbitals, made orthogonal by Löwdin's method, and our own script averages over energy, so counts and shares are approximate.", "A shell's centre is the mean energy of the middle 80% of its filled states, over all its element's atoms, and its marks are the means around their 10% and 90% points. Its count includes its share of the bonds, so a formally empty shell has one too.", "Energies are from the Fermi level, and states are counted down to −12 eV. A shell may have gaps between its marks, so its centre is a mean and needn't be a level. Weight in a distant band can pull a mark far out, and the centre too.", "Densities of states are of both spins, and are converged to about 5%, except beside narrow peaks and in dips. Those at the Fermi level are averaged over about 0.1 eV, so beside a steep edge they take in its tail.", "The rest of the states lies in shells that aren't named, such as most elements' outer s, or in no orbital, as between the atoms. Most metals' empty p shells aren't projected on, so their neighbours' counts and shares take in part of that weight.", "The empty d shell of Ca is projected on for the shares, and not for the counts.", "The d shell of Ca is wide enough to take in part of the neighbours' states, so its weight at the Fermi level can be too high.", "These states are calculated without spin–orbit coupling, which would split Pt 5d."], "structure": {"cell": {"a": 5.411, "c": 13.259}, "sites": [["Ca", "6c", 0, 0, 0.3757], ["Pd", "3a", 0, 0, 0], ["Pt", "9d", 0.5, 0, 0.5]], "relaxed_in": "r²SCAN", "starting_structure": "a guess, made by putting other elements into another crystal's structure, and relaxing or resizing it with learned potentials"}, "values": {"filled_shells": {"Pd 4d": {"electrons_per_atom": 9.4, "centre_eV": -3.14, "lower_mark_eV": -5.0, "upper_mark_eV": -1.4}, "Pt 5d": {"electrons_per_atom": 9.2, "centre_eV": -3.32, "lower_mark_eV": -5.2, "upper_mark_eV": -1.3}}, "states_at_the_fermi_level_per_eV_per_atom": 0.65, "mean_states_per_eV_per_atom_in_ranges_from_the_fermi_level": {"−1.5 to 0 eV": 0.55, "−0.3 to 0 eV": 0.5, "0 to 0.3 eV": 0.69, "0 to 1.5 eV": 0.46}, "shares_at_the_fermi_level_percent": {"Pt 5d": 46, "Pd 4d": 14, "Ca 3d": 11, "the rest": 29}, "states_at_the_fermi_level_per_eV_per_atom_of_its_element": {"Ca 3d": 0.22, "Pd 4d": 0.53, "Pt 5d": 0.6}}, "ground_state": {"method": "r²SCAN", "program": "our DFT code", "energy_above_hull_meV_per_atom": 0, "magnetic_order": "none"}, "notes_on_the_results": {"notes": ["Within 1.5 eV of the Fermi level the density of states, per eV and atom and averaged over about 0.1 eV, is highest (1.08) at −1.35 eV. Within 1.5 eV of the Fermi level it is lowest (0.26) at +0.65 eV."]}, "run_times": {"this_property": ["Our DFT code, r²SCAN single point with density of states, 2 runs (6 atoms, 8×8×8 k-mesh, 15×15×15 k-mesh for the density of states): 13 to 14 s each on 16 vCPUs (AMD EPYC).", "Of these, the runs added for the analysis of the shells (methods run: r²SCAN) used 3.7 vCPU-minutes.", "Of these, the runs added for the analysis of the Fermi level (methods run: r²SCAN) used 3.5 vCPU-minutes.", "A calculation may also rest on runs that weren't added for it."]}}